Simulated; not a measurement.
{"material": "P-3m1 SrMg₂As₂(0001) on R3m MoS₂(0001)", "family": "junctions of semiconductors and insulators", "design": {"substrate": "MoS2 R3m", "film": "SrMg2As2", "fit": 1}, "method": "One abrupt interface between two stoichiometric slabs in vacuum, at 0 K, with the film strained to the substrate. Indices are on the axes of each space group's standard setting. Each crystal was relaxed beforehand in r²SCAN+rVV10 in VASP. The learned potential PET-MAD ranked its faces and endings, and with D3 chose the arrangement, and but for magnetic metals and some other magnets set the film's thinning and inner displacements and each slab's far face, which DFT holds as they are. r²SCAN+rVV10 in our DFT code (PAW, 480 eV, dipole correction) relaxed up to 6 Å on each side of the interface, and the same atoms of each slab alone, for up to three pairs of endings. The values are those of the pair with the highest work of separation less the cost of its two cuts, which is the potential's less what the bare slabs gain in DFT. Band edges are those of the unstrained bulk crystals in HSE06, plus any spin–orbit shift from r²SCAN in VASP, lined up by the atoms' potentials in each slab's middle, and followed to the interface along any field there.", "check_against_measurements": {"summary": "The valence offsets were compared with published measurements on 103 pairs, whatever face was measured, and the conduction offsets on 40, many of them derived from measured gaps. They were 0.91 and 0.93 eV off (root mean square). Half of the valence offsets were within 0.38 eV, but 19 missed by over 1 eV, and the worst by 3.9 eV. Sorted afterwards, those with a face that is said to be made neutral by a partly filled plane, or with a warning of a field, did no better than predicting no change, and those with a gap of over 6 eV were about 1.2 eV off. The work and the dipole are unchecked. About a fifth of the library was added after this comparison: most of its magnets, ordered alloys and semimetals, every crystal of over 24 atoms, and those with Pr, Nd or a noble gas.", "properties": {"valence offset": {"bar": "missed, with a mean error in a change of 0.92 eV, against a bar of 0.35 and 1.76 for predicting no change", "least_change_taken_as_resolved": "0.95 eV"}, "conduction offset": {"bar": "missed, with a mean error in a change of 0.70 eV, against a bar of 0.35 and 1.42 for predicting no change", "least_change_taken_as_resolved": "0.95 eV"}}}, "known_limit": "Our DFT code often warns that a k-mesh, which is shifted off Γ, lacks the crystal's symmetry. For 107 bulk crystals with that warning, the HSE06 gaps were within 0.1 eV of VASP's. Its effect on the slabs is untested.", "warnings": ["Nothing tests how far the two crystals would react in time, or whether this interface could be grown. Other faces, endings or oxygen contents can give very different values."], "caution": "Some of these results are doubtful; see the notes after them.", "substrate": {"formula": "MoS2", "space_group": "R3m", "lattice_lengths_A": [3.178, 3.178, 18.608], "face": "(0001)", "cells_in_the_ending": 1, "outer_planes_before_relaxing": "S, Mo at 1.6 Å", "on_the_relaxed_bare_face": "each element's outermost atom lies at a depth of 0.0 Å for S and 1.6 Å for Mo", "hse06_gap_eV": 1.41, "r2scan_rvv10_gap_without_spin_orbit_coupling_eV": 1.02, "spin_orbit_coupling_included": true, "bare_ionisation_energy_eV": 5.74, "bare_electron_affinity_eV": 4.33}, "film": {"formula": "SrMg2As2", "space_group": "P-3m1", "lattice_lengths_A": [4.402, 4.402, 7.389], "face": "(0001)", "cells_in_the_ending": 1, "outer_planes_before_relaxing": "Mg, As at 0.8 Å, Sr at 2.7 Å", "on_the_relaxed_bare_face": "each element's outermost atom lies at a depth of 0.0 Å for Mg, 0.7 Å for As and 2.8 Å for Sr", "note": "The lattice lengths are the unstrained crystal's, and the bare levels the strained film's.", "hse06_gap_eV": 1.86, "r2scan_rvv10_gap_without_spin_orbit_coupling_eV": 1.7, "spin_orbit_coupling_included": true, "bare_ionisation_energy_eV": 3.63, "bare_electron_affinity_eV": 1.77}, "fit": "4 cells of SrMg₂As₂(0001) on 7 of MoS₂(0001), with [2-1-10] along [41-50], in 61.2 Å² and 144 atoms; the film is strained by −4.5% and −4.5% in the plane and +2.7% along its normal", "values": {"valence_offset_eV": 1.03, "conduction_offset_eV": 1.47, "work_of_separation_J_per_m2": 0.5, "shortest_distance_across_A": 2.74, "interface_dipole_eV": -1.08, "alignment": "staggered (type II), with the lower conduction edge in MoS₂ and the higher valence edge in SrMg₂As₂"}, "standard_errors": {}, "definitions": {"valence_offset_eV": "The film's valence edge less the substrate's.", "conduction_offset_eV": "The film's conduction edge less the substrate's.", "work_of_separation_J_per_m2": "The energy to part the interface into two relaxed slabs, with the film still strained.", "shortest_distance_across_A": "The shortest distance between an atom of the substrate and one of the film.", "interface_dipole_eV": "How far joining raises the film's levels against the substrate's, from where a common vacuum level puts them."}, "search": ["the learned potential PET-MAD, with D3's dispersion, relaxed 32 placings, and has a work of separation of 0.72 J/m² for this one", "MoS₂ ends, before relaxing and in one cell of its face, in S, Mo at 1.6 Å", "SrMg₂As₂ ends, before relaxing and in one cell of its face, in Mg, As at 0.8 Å, Sr at 2.7 Å"], "other_endings": [], "bonding": "shortest distance across 2.74 Å (Mg–S, the film's atom first); contacts within 1.17 times their covalent radii and 0.7 Å of both atoms' shortest: Mg–S 3.3 per nm² at 2.74–2.75 Å", "structure": {"cell_A": [[-1.589, 8.256, 0.0], [-6.355, -5.504, 0.0], [0.0, 0.0, 60.48]], "symbols": "S Mo S S Mo S S Mo S S Mo S S Mo S S Mo S S Mo S S Mo S S Mo S S Mo S S Mo S S Mo S S Mo S S Mo S S Mo S S Mo S S Mo S S Mo S S Mo S S Mo S S Mo S S Mo S S Mo S S Mo S S Mo S S Mo S S Mo S S Mo S Mg As Sr As Mg Mg As Sr As Mg Mg As Sr As Mg Mg As Sr As Mg Mg As Sr As Mg Mg As Sr As Mg Mg As Sr As Mg Mg As Sr As Mg Mg As Sr As Mg Mg As Sr As Mg Mg As Sr As Mg Mg As Sr As Mg", "substrate_atoms": 84, "positions_from_the_learned_potential_A": [[-3.18, -1.83, 7.74], [-3.18, 0.01, 9.29], [-3.18, -1.82, 10.84], [-4.77, -2.75, 13.88], [-4.77, -0.92, 15.43], [-4.77, -2.75, 16.99], [-4.77, -0.92, 20.08], [-3.18, -1.83, 21.64], [-4.77, -0.92, 23.19], [-3.17, -1.87, 26.21], [-3.17, -0.02, 27.75], [-3.15, -1.85, 29.31], [-4.77, 0.93, 7.74], [-4.77, 2.76, 9.29], [-4.77, 0.93, 10.84], [-6.36, 0.0, 13.88], [-6.36, 1.83, 15.43], [-6.36, 0.0, 16.99], [-6.36, 1.83, 20.08], [-4.77, 0.92, 21.64], [-6.36, 1.83, 23.19], [-4.77, 0.89, 26.19], [-4.77, 2.71, 27.77], [-4.75, 0.88, 29.31], [-1.59, 0.93, 7.74], [-1.59, 2.76, 9.29], [-1.59, 0.93, 10.84], [-3.18, 0.0, 13.88], [-3.18, 1.83, 15.43], [-3.18, 0.0, 16.99], [-3.18, 1.83, 20.08], [-1.59, 0.92, 21.64], [-3.18, 1.83, 23.19], [-1.59, 0.89, 26.18], [-1.59, 2.72, 27.75], [-1.59, 0.9, 29.28], [-3.18, 3.68, 7.74], [-3.18, 5.51, 9.29], [-3.18, 3.68, 10.84], [-4.77, 2.75, 13.88], [-4.77, 4.59, 15.43], [-4.77, 2.75, 16.99], [-4.77, 4.59, 20.08], [-3.18, 3.67, 21.64], [-4.77, 4.59, 23.19], [-3.18, 3.64, 26.2], [-3.16, 5.47, 27.77], [-3.18, 3.61, 29.31], [-6.36, 3.68, 7.74], [-4.77, -2.74, 9.29], [-6.36, 3.68, 10.84], [-0.0, 0.0, 13.88], [-6.36, -3.67, 15.43], [-7.94, 2.75, 16.99], [-6.36, -3.67, 20.08], [-6.36, 3.67, 21.64], [-6.36, -3.67, 23.19], [-6.35, 3.65, 26.21], [-4.77, -2.77, 27.78], [-6.38, 3.65, 29.32], [-6.36, -1.83, 7.74], [-6.36, 0.01, 9.29], [-6.36, -1.82, 10.84], [-1.59, 2.75, 13.88], [-1.59, 4.59, 15.43], [-1.59, 2.75, 16.99], [-1.59, 4.59, 20.08], [-6.36, -1.83, 21.64], [-1.59, 4.59, 23.19], [-6.35, -1.86, 26.2], [-6.35, -0.02, 27.75], [-6.37, -1.85, 29.32], [-1.59, 6.43, 7.74], [-0.0, 0.01, 9.29], [-1.59, 6.43, 10.84], [-3.18, 5.5, 13.88], [-1.59, -0.92, 15.43], [-3.18, 5.5, 16.99], [-1.59, -0.92, 20.08], [-1.59, 6.42, 21.64], [-1.59, -0.92, 23.19], [-1.59, 6.39, 26.19], [-1.6, 8.23, 27.75], [-1.58, 6.41, 29.31], [-5.56, 1.96, 52.74], [-5.56, -4.46, 52.04], [-1.59, 7.01, 49.99], [-5.56, 1.96, 48.01], [-5.56, -4.46, 47.16], [-5.56, 1.96, 45.26], [-5.56, -4.46, 44.41], [-1.59, 7.0, 42.42], [-5.56, 1.96, 40.42], [-5.56, -4.46, 39.57], [-5.56, 1.96, 37.67], [-5.56, -4.46, 36.86], [-1.59, 7.01, 34.8], [-5.56, 1.95, 32.88], [-5.53, -4.47, 32.0], [-4.77, -2.17, 52.74], [-6.36, -0.34, 52.04], [-0.79, 2.88, 49.99], [-4.77, -2.17, 48.01], [-6.36, -0.34, 47.16], [-4.77, -2.17, 45.26], [-6.36, -0.34, 44.41], [-0.8, 2.88, 42.42], [-4.77, -2.17, 40.42], [-6.36, -0.34, 39.57], [-4.77, -2.17, 37.67], [-6.36, -0.33, 36.85], [-0.81, 2.87, 34.8], [-4.78, -2.17, 32.91], [-6.36, -0.35, 32.0], [-2.39, 4.71, 52.74], [-2.39, -1.71, 52.04], [-4.77, 4.25, 49.99], [-2.38, 4.71, 48.01], [-2.39, -1.71, 47.16], [-2.39, 4.71, 45.26], [-2.39, -1.71, 44.41], [-4.77, 4.25, 42.42], [-2.38, 4.71, 40.42], [-2.39, -1.71, 39.57], [-2.39, 4.71, 37.67], [-2.38, -1.71, 36.86], [-4.77, 4.25, 34.8], [-2.39, 4.73, 32.88], [-2.42, -1.71, 32.0], [-1.59, 0.58, 52.74], [-3.18, 2.42, 52.04], [-3.97, 0.13, 49.99], [-1.59, 0.58, 48.01], [-3.18, 2.42, 47.16], [-1.59, 0.58, 45.26], [-3.18, 2.42, 44.41], [-3.97, 0.12, 42.42], [-1.59, 0.58, 40.42], [-3.18, 2.42, 39.57], [-1.59, 0.58, 37.67], [-3.18, 2.42, 36.86], [-3.97, 0.12, 34.8], [-1.59, 0.59, 32.85], [-3.19, 2.45, 32.01]], "relaxed_positions_A": [[-3.18, -1.83, 7.74], [-3.18, 0.01, 9.29], [-3.18, -1.82, 10.84], [-4.77, -2.75, 13.88], [-4.77, -0.92, 15.43], [-4.77, -2.75, 16.99], [-4.77, -0.92, 20.08], [-3.18, -1.83, 21.64], [-4.77, -0.92, 23.19], [-3.17, -1.87, 26.26], [-3.17, -0.02, 27.78], [-3.16, -1.85, 29.36], [-4.77, 0.93, 7.74], [-4.77, 2.76, 9.29], [-4.77, 0.93, 10.84], [-6.36, 0.0, 13.88], [-6.36, 1.83, 15.43], [-6.36, 0.0, 16.99], [-6.36, 1.83, 20.08], [-4.77, 0.92, 21.64], [-6.36, 1.83, 23.19], [-4.77, 0.89, 26.24], [-4.77, 2.72, 27.8], [-4.76, 0.88, 29.35], [-1.59, 0.93, 7.74], [-1.59, 2.76, 9.29], [-1.59, 0.93, 10.84], [-3.18, 0.0, 13.88], [-3.18, 1.83, 15.43], [-3.18, 0.0, 16.99], [-3.18, 1.83, 20.08], [-1.59, 0.92, 21.64], [-3.18, 1.83, 23.19], [-1.59, 0.9, 26.22], [-1.59, 2.72, 27.78], [-1.59, 0.9, 29.33], [-3.18, 3.68, 7.74], [-3.18, 5.51, 9.29], [-3.18, 3.68, 10.84], [-4.77, 2.75, 13.88], [-4.77, 4.59, 15.43], [-4.77, 2.75, 16.99], [-4.77, 4.59, 20.08], [-3.18, 3.67, 21.64], [-4.77, 4.59, 23.19], [-3.19, 3.64, 26.25], [-3.17, 5.47, 27.81], [-3.18, 3.61, 29.36], [-6.36, 3.68, 7.74], [-4.77, -2.74, 9.29], [-6.36, 3.68, 10.84], [0.0, 0.0, 13.88], [-6.36, -3.67, 15.43], [-7.94, 2.75, 16.99], [-6.36, -3.67, 20.08], [-6.36, 3.67, 21.64], [-6.36, -3.67, 23.19], [-6.36, 3.66, 26.26], [-4.77, -2.77, 27.81], [-6.38, 3.65, 29.37], [-6.36, -1.83, 7.74], [-6.36, 0.01, 9.29], [-6.36, -1.82, 10.84], [-1.59, 2.75, 13.88], [-1.59, 4.59, 15.43], [-1.59, 2.75, 16.99], [-1.59, 4.59, 20.08], [-6.36, -1.83, 21.64], [-1.59, 4.59, 23.19], [-6.35, -1.86, 26.25], [-6.36, -0.02, 27.8], [-6.37, -1.85, 29.36], [-1.59, 6.43, 7.74], [-0.0, 0.01, 9.29], [-1.59, 6.43, 10.84], [-3.18, 5.5, 13.88], [-1.59, -0.92, 15.43], [-3.18, 5.5, 16.99], [-1.59, -0.92, 20.08], [-1.59, 6.42, 21.64], [-1.59, -0.92, 23.19], [-1.59, 6.39, 26.25], [-1.6, 8.23, 27.79], [-1.59, 6.4, 29.36], [-5.57, 1.97, 52.75], [-5.56, -4.45, 52.04], [-1.59, 7.02, 49.99], [-5.56, 1.97, 48.01], [-5.56, -4.45, 47.17], [-5.57, 1.97, 45.27], [-5.56, -4.45, 44.42], [-1.59, 7.01, 42.42], [-5.56, 1.97, 40.43], [-5.56, -4.45, 39.58], [-5.57, 1.97, 37.68], [-5.57, -4.45, 36.84], [-1.59, 7.02, 34.82], [-5.56, 1.95, 32.84], [-5.53, -4.46, 32.01], [-4.77, -2.16, 52.75], [-6.36, -0.33, 52.04], [-0.8, 2.89, 49.99], [-4.77, -2.16, 48.01], [-6.36, -0.32, 47.17], [-4.77, -2.16, 45.27], [-6.36, -0.32, 44.42], [-0.8, 2.89, 42.42], [-4.77, -2.16, 40.43], [-6.36, -0.32, 39.58], [-4.77, -2.16, 37.68], [-6.36, -0.32, 36.84], [-0.81, 2.89, 34.82], [-4.78, -2.17, 32.86], [-6.36, -0.34, 32.0], [-2.39, 4.72, 52.75], [-2.39, -1.7, 52.04], [-4.77, 4.26, 49.99], [-2.39, 4.72, 48.01], [-2.39, -1.7, 47.17], [-2.39, 4.72, 45.27], [-2.39, -1.7, 44.42], [-4.77, 4.26, 42.42], [-2.39, 4.72, 40.43], [-2.39, -1.7, 39.58], [-2.39, 4.72, 37.68], [-2.39, -1.7, 36.84], [-4.77, 4.26, 34.83], [-2.39, 4.75, 32.84], [-2.43, -1.71, 32.01], [-1.59, 0.59, 52.75], [-3.18, 2.43, 52.04], [-3.97, 0.14, 49.99], [-1.59, 0.59, 48.01], [-3.18, 2.43, 47.17], [-1.59, 0.59, 45.27], [-3.18, 2.43, 44.42], [-3.98, 0.13, 42.42], [-1.59, 0.59, 40.43], [-3.18, 2.43, 39.58], [-1.59, 0.59, 37.68], [-3.18, 2.43, 36.84], [-3.97, 0.13, 34.82], [-1.59, 0.6, 32.79], [-3.19, 2.47, 32.02]], "largest_force_eV_per_A": 0.02}, "notes_on_the_results": {"warnings": ["The joined cell has next to no gap in r²SCAN, so the offsets depend on how the states there are filled."]}, "run_times": ["structure search with the learned potential PET-MAD and D3 (144 atoms): 178 s on 16 vCPUs (AMD EPYC).", "r²SCAN+rVV10 potentials and edges of a bulk crystal in our DFT code, 2 runs (3 to 5 atoms): 5 to 9 s each on 16 vCPUs (AMD EPYC).", "HSE06 band edges of a bulk crystal in our DFT code, 2 runs (3 to 5 atoms): 12 to 17 s each on 16 vCPUs (AMD EPYC).", "r²SCAN+rVV10 relaxation of a slab in our DFT code, 3 runs (60 to 144 atoms): 30 to 600 s each on 16 vCPUs (AMD EPYC, Intel Xeon).", "r²SCAN+rVV10 single point of a slab in our DFT code, 3 runs (60 to 144 atoms): 42 to 502 s each on 16 vCPUs (AMD EPYC, Intel Xeon)."]}